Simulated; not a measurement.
{"formula": "Ni8In2Sb", "space_group": "C2/m", "property": "Bader charges", "method": {"name": "r²SCAN, with Bader's analysis of the density", "program": "our DFT code", "known_error": "In our tests on over 100 crystals, our DFT code's and VASP's mean charges of an element differed by 0.01 e in the median, and by about 0.3 e at most, in perchlorates, where our DFT code's match a calculation with all the electrons."}, "notes": ["Sites are numbered by element in the order of the structure's list, and are given only where an element's atoms differ by 0.05 e or more.", "A Bader charge is not an oxidation state: in a salt it's usually smaller, and in an alloy it also counts how the atoms share the space.", "Our own script averages the atoms' charges, and gives any maximum of the density on a bond between two like atoms of a non-metal or metalloid to those atoms.", "Electrons between the atoms, as in an electride, count as an atom's unless the density has a maximum there.", "The values leave out spin–orbit coupling."], "caution": "The crystal's structure or ground state is in some doubt; see the notes after the results.", "structure": {"cell": {"a": 13.227, "b": 3.822, "c": 5.852, "beta": 106.71}, "sites": [["Ni", "4i", 0.0841, 0, 0.455], ["Ni", "4i", 0.1747, 0, 0.9084], ["Ni", "4i", 0.3605, 0, 0.8268], ["Ni", "4i", 0.4657, 0, 0.2828], ["In", "4i", 0.2831, 0, 0.3463], ["Sb", "2a", 0, 0, 0]], "relaxed_in": "r²SCAN", "starting_structure": "a guess, made by putting other elements into a known structure and scaling its cell"}, "values": {"mean_charges_e": {"Ni": -0.14, "In": 0.44, "Sb": 0.27}, "charges_of_unlike_sites_e": {"Ni1": -0.15, "Ni2": -0.17, "Ni3": -0.17, "Ni4": -0.09}, "mean_basin_volumes_Å3": {"Ni": 11.9, "In": 15.1, "Sb": 16.6}}, "ground_state": {"method": "r²SCAN", "program": "our DFT code", "energy_above_hull_meV_per_atom": 103, "magnetic_order": "none"}, "notes_on_the_results": {"notes": ["The remaining notes are on the crystal's structure and ground state.", "The crystal's relaxation moved far from the starting structure."]}, "run_times": {"this_property": ["Our DFT code, r²SCAN single point with Bader charges (11 atoms, 720 k-points): 33 s on 16 vCPUs (AMD EPYC)."]}}